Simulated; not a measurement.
{"formula": "HfZrRh6", "space_group": "P4/mmm", "property": "Bader charges", "method": {"name": "r²SCAN, with Bader's analysis of the density", "program": "our DFT code", "known_error": "In our tests on over 100 crystals, our DFT code's and VASP's mean charges of an element differed by 0.01 e in the median, and by about 0.3 e at most, in perchlorates, where our DFT code's match a calculation with all the electrons."}, "notes": ["A Bader charge is not an oxidation state: in a salt it's usually smaller, and in an alloy it also counts how the atoms share the space.", "Our own script averages the atoms' charges, and gives any maximum of the density on a bond between two like atoms of a non-metal or metalloid to those atoms.", "Electrons between the atoms, as in an electride, count as an atom's unless the density has a maximum there.", "The values leave out spin–orbit coupling."], "values": {"mean_charges_e": {"Hf": 1.79, "Zr": 1.75, "Rh": -0.59}, "mean_basin_volumes_Å3": {"Hf": 11.7, "Zr": 11.7, "Rh": 16.2}}, "structure": {"cell": {"a": 5.549, "c": 3.921}, "sites": [["Hf", "1a", 0, 0, 0], ["Zr", "1c", 0.5, 0.5, 0], ["Rh", "2f", 0, 0.5, 0], ["Rh", "4k", 0.2485, 0.2485, 0.5]], "relaxed_in": "r²SCAN", "starting_structure": "a guess, made by putting other elements into another crystal's structure, and relaxing or resizing it with learned potentials"}, "ground_state": {"method": "r²SCAN", "program": "our DFT code", "energy_above_hull_meV_per_atom": 0, "magnetic_order": "none"}, "run_times": {"this_property": ["Our DFT code, r²SCAN single point with Bader charges (8 atoms, 784 k-points): 23 s on 4 vCPUs (AMD EPYC)."]}}